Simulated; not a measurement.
{"formula": "La5O4(TeO3)2Br3", "space_group": "C2/m", "property": "orbital make-up of the electronic states", "method": {"name": "r²SCAN, with Löwdin's projections of the states", "program": "our DFT code", "known_error": "In our tests on 61 crystals, our DFT code and VASP agreed within 0.05 eV on a centre and 1 point on a share nine times in ten, but another choice of orbitals often changes a share by 10 to 60% of itself, and typically moves a centre by 0.1 eV, or by 0.3 for an early metal's d and 0.7 for a metal's p."}, "notes": ["Our DFT code projects the states on free atoms' orbitals, made orthogonal by Löwdin's method, and our own script averages over energy, so counts and shares are approximate.", "A shell's centre is the mean energy of the middle 80% of its filled states, over all its element's atoms, and its marks are the means around their 10% and 90% points. Its count includes its share of the bonds, so a formally empty shell has one too.", "What a shell has below the lowest energy that is counted, as in the 2s bands of N, O and F, is left out, so its count can be short.", "Energies are from the valence-band top, and states are counted down to −12 eV, or −17 for Te 5s. A shell may have gaps between its marks, so its centre is a mean and needn't be a level. Weight in a distant band can pull a mark far out, and the centre too.", "The shares of the highest filled and the lowest empty state are means over any states that are degenerate with them. Those within 0.3 eV can differ, since a flatter band nearby can outweigh that state.", "The rest of the states lies in shells that aren't named, such as most elements' outer s, or in no orbital, as between the atoms. Most metals' empty p shells aren't projected on, so their neighbours' counts and shares take in part of that weight.", "The d shell of La is wide enough to take in part of the neighbours' states, so its weight in the filled states can be too high.", "The f shell of La is empty in the free atom, so its count is mixed in from other states, and its weight in the filled states depends much on the projection.", "r²SCAN puts the empty f levels of La too low, so their share of the lowest empty states can be too high.", "These states are calculated without spin–orbit coupling, which would split Br 4p and Te 5p.", "The remaining notes are on the crystal's structure and ground state.", "The gap in r²SCAN is typically 20 to 30% too narrow, by our tests."], "structure": {"cell": {"a": 13.117, "b": 5.753, "c": 10.514, "beta": 93.84}, "sites": [["La", "2a", 0, 0, 0], ["La", "4i", 0.2962, 0, 0.104], ["La", "4i", 0.3857, 0, 0.7699], ["Te", "4i", 0.0726, 0, 0.6834], ["Br", "2d", 0, 0.5, 0.5], ["Br", "4i", 0.1812, 0, 0.3673], ["O", "4i", 0.2082, 0, 0.7437], ["O", "8j", 0.0391, 0.2394, 0.798], ["O", "8j", 0.1488, 0.2533, 0.0573]], "relaxed_in": "r²SCAN", "starting_structure": "a guess, made by putting other elements into another crystal's structure, and relaxing or resizing it with learned potentials"}, "values": {"filled_shells": {"La 5d": {"electrons_per_atom": 1.1, "centre_eV": -1.86, "lower_mark_eV": -3.9, "upper_mark_eV": -0.7}, "La 4f": {"electrons_per_atom": 0.2, "centre_eV": -0.98, "lower_mark_eV": -2.7, "upper_mark_eV": -0.2}, "Te 5s": {"electrons_per_atom": 1.3, "centre_eV": -8.08, "lower_mark_eV": -10.0, "upper_mark_eV": -1.0}, "Te 5p": {"electrons_per_atom": 1.9, "centre_eV": -4.06, "lower_mark_eV": -4.9, "upper_mark_eV": -1.3}, "Br 4p": {"electrons_per_atom": 5.5, "centre_eV": -0.89, "lower_mark_eV": -2.0, "upper_mark_eV": -0.2}, "O 2p": {"electrons_per_atom": 4.8, "centre_eV": -1.76, "lower_mark_eV": -4.3, "upper_mark_eV": -0.4}}, "shares_within_0.3_eV_of_the_valence_band_top_percent": {"O 2p": 53, "Br 4p": 37, "La 4f": 3, "La 5d": 2, "Te 5s": 2, "Te 5p": 1, "the rest": 3}, "shares_within_0.3_eV_of_the_conduction_band_bottom_percent": {"Te 5p": 49, "O 2p": 15, "La 5d": 12, "La 4f": 6, "Br 4p": 1, "the rest": 16}, "shares_of_the_highest_filled_state_percent": {"O 2p": 86, "La 5d": 4, "La 4f": 4, "Br 4p": 4, "the rest": 2}, "shares_of_the_lowest_empty_state_percent": {"Te 5p": 54, "O 2p": 16, "La 5d": 11, "La 4f": 3, "Br 4p": 1, "the rest": 17}}, "ground_state": {"method": "r²SCAN", "program": "our DFT code", "energy_above_hull_meV_per_atom": 0, "magnetic_order": "none"}, "run_times": {"this_property": ["Our DFT code, r²SCAN single point with density of states (20 atoms, 75 k-points, 726-point k-mesh for the density of states): 1.8 min on 16 vCPUs (Intel Xeon)."]}}